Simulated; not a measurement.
{"formula": "CmBS3", "space_group": "Pna2_1", "property": "magnetic ordering temperature, exchange couplings and magnons", "method": {"name": "r²SCAN fit to collinear orders' energies, with a classical Monte Carlo", "program": "The DFT code and UppASD 6.0.2", "known_error": "Our tests had too few crystals with such spins to give its error."}, "notes": ["These values belong to the calculated collinear order, which may well not be the real one, and another order would have others.", "The couplings are from the energies of collinear orders, with the relaxed crystal held. 23 runs were made, in cells of up to 40 atoms. The k-meshes have 12 to 24 points.", "The Curie–Weiss temperature is much rougher than an ordering temperature, and can have the wrong sign where couplings compete.", "With the same couplings, quantum spins S would have mean-field and Curie–Weiss temperatures (S + 1)/S times as large as these classical ones.", "The remaining notes are on the crystal's structure and ground state.", "Nearly all the compounds of Cm from which the hull is built are copies of like elements' compounds, so a missing competing phase is likelier than usual.", "The gap in r²SCAN is typically 20 to 30% too narrow, by our tests.", "r²SCAN can choose the wrong magnetic order, or give one to a crystal that really has none."], "structure": {"cell": {"a": 7.37, "b": 6.11, "c": 8.86}, "sites": [["Cm", "4a", 0.1181, 0.0595, 0], ["B", "4a", 0.1435, 0.5994, 0.1697], ["S", "4a", 0.0045, 0.3854, 0.5082], ["S", "4a", 0.174, 0.8299, 0.298], ["S", "4a", 0.207, 0.865, 0.6987]], "relaxed_in": "r²SCAN", "starting_structure": "a guess, made by putting other elements into another crystal's structure, with its cell estimated from like compounds, by learned potentials and a fit to DFT's volumes"}, "values": {"neel_temperature_K": null}, "ground_state": {"method": "r²SCAN", "program": "dft", "energy_above_hull_meV_per_atom": 0, "magnetic_order": "antiferromagnetic"}, "notes_on_the_results": {"notes": ["Because of the f moments of Cm, none of the figures below is given as a value.", "They are fitted to E = −Σ J e·e over pairs of unit vectors, so a positive J favours parallel spins. There are 11 couplings, out to 7.6 Å, which take in those of longer bonds. Of the couplings, 1 is too small to tell from none, and taken as none. The fit misses the energies by 0.02 meV per spin, where those energies span 2.3 meV per spin. With only 7 of the couplings it misses by 0.03, so the others may be standing in for something else, and the results are rough. The spins are Cm 7.0 μB, by the orders' net moments. Spin–orbit coupling is left out, and the functional describes the f moments of Cm badly, so what follows may be far from the truth.", "The chief couplings in meV, each with the first atom's number of such neighbours and how their spins lie: Cm–Cm −0.94 (2 at 4.36 Å, opposed), +0.21 (2 at 4.82 Å, parallel), +0.12 (2 at 5.28 Å, opposed), +0.09 (2 at 5.72 Å, opposed), +0.07 (2 at 5.72 Å, opposed), +0.16 (2 at 6.11 Å, parallel), +0.03 (4 at 7.19 Å, parallel), −0.02 (2 at 7.37 Å, parallel), +0.01 (2 at 7.64 Å, opposed).", "All of one atom's couplings add up to: Cm +2.10 meV. In such a sum each counts as positive where it favours this order. In the model, parallel spins lie 1.3 meV per spin above this order, with the structure held.", "In the model this order is stable against every small turn, so no spiral, canting or other order lies lower.", "In a classical Monte Carlo (UppASD) it orders at 3.4 K, against 8.1 K in mean field. The Curie–Weiss temperature is −1.9 K for these classical spins.", "Magnons, by UppASD's linear spin-wave theory without anisotropy: their band is 0.76 meV wide, and long waves travel at 0.20 km/s in the fastest direction and 0.10 in the slowest."]}, "run_times": {"this_property": ["r²SCAN single point, 4 runs (20 atoms, 24 k-points, spin-polarised): 1.8 to 2.4 min each on 4 vCPUs (Intel Xeon), summing to 8.2 min.", "r²SCAN single point, 19 runs (40 atoms, spin-polarised): from 27 s (16 k-points) to 2.8 min (18 k-points) on 16 vCPUs, summing to 28 min.", "UppASD, classical Heisenberg Monte Carlo temperature scan with the model's ground state and spin waves (4 spins and 40 couplings per cell, supercells of some thousands of spins): 29 s on 16 vCPUs (AMD EPYC).", "Together these used 8.2 vCPU-hours."]}}